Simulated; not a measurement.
{"film": "amorphous In–Ga oxide (In:Ga = 3:1)", "defect": "one H in an oxygen vacancy", "series": "Single H atoms in oxygen vacancies in amorphous In–Ga oxide (In:Ga = 3:1), from site to site", "method": "Plane-wave PAW DFT in our DFT code, at the one k-point (¼, ¼, ¼) and at the film's own fixed lattice. r²SCAN found the structures, with the middle of a smooth cutoff at 330 eV in the searches and then at 540 eV. HSE06, DD-PBE0 and HISS are single points at those structures, at 510 eV. DD-PBE0 has 1/ε∞ = 0.255 of exact exchange, by the film's calculated ε∞, and HISS is a double range-separated hybrid. An even number of electrons was relaxed without spin, and then tested for a lower magnetic state in r²SCAN, but in the hybrids only at saddles with a narrow gap. \"HSE06, relaxed\" is no single point, but has each structure converged again in HSE06. At each charge DFT relaxed starting structures about the site, and for a full shell that stayed there a learned potential proposed more. The lowest form at the site was taken, which needn't be the lowest in the cell. Where hops were searched, it then settled, step by step, into any lower minimum that it reaches with its electrons kept, either over less than 0.2 eV or, if that minimum is no hop away, by a way no higher than its lowest hop. Values are for the settled form unless they say otherwise. Only forms with the H on metal were searched, and a hydroxyl beside trapped electrons may lie lower. Further electrons count as the defect's if a metal within 4.2 Å of the H has a good share of them, so their trap may be a new bond beside it. Some starts at −1 moved metals or an O by 1 to 3 Å to make room for one, and how fast such a form arises is unknown. The learned potential followed up only the first round of those starts, and only where that gave a new or lower form. A hop moves an O or H by over 1.5 Å to another site, or changes what an H is bonded to. It keeps any trapped electrons at every minimum and saddle on its way, and in r²SCAN has a barrier back of at least 0.15 eV. Its barrier is r²SCAN's highest saddle over the start, with no zero-point energy or correction for images. Where it has several, those within 0.1 eV of that one were tested too, and some lower ones, as where its prefactor is large. Its rate adds the waiting time over any of them that lengthens the wait by a quarter or more in some method. An untested one may still be the slowest. A rate is along that one way, and counts no time in any minimum but the start. A hop's end may fall further. A single hop may be undone, so these aren't the activation energies of diffusion. Climbing-image nudged elastic bands (NEBs) ran towards the likeliest neighbouring minima. A saddle was sought at each hump, and any that converged was relaxed down both sides, until saddles, or NEBs with no hump, joined the two ends, or a few rounds had run. The lowest hops found are given, with each sort of end in turn. Rates are from harmonic transition-state theory with quantum modes and no thermal expansion, times Skodje and Truhlar's tunnelling factor for a parabolic barrier. A prefactor is one saddle's rate divided by exp(−barrier/kT), so it includes the zero-point energy, which the barrier leaves out. Every method's rate has r²SCAN's prefactor, in which any other mode within 15 cm⁻¹ of zero counts as 15. The modes are the whole cell's, at the lower cutoff. Structures and charges are r²SCAN's. In, Ga and Zn count as bonded to O within 2.65, 2.35 and 2.5 Å, and to H within 2.45, 2.2 and 2.25. A bond to O is broken or made if it passes that by 0.15 Å on both sides. Coordinates are in Å from the O, the vacant site, the H or the middle of two H.", "film's_making": "The film is modelled by 8 cubic, periodic and stoichiometric cells of 180 atoms, with no surface and no hydrogen of their own. A learned potential cooled each from a melt, at 10 K/ps from 1,900 to 700 K, at no pressure. r²SCAN relaxed the cells to zero pressure, though a cube keeps a shear stress of about 1 GPa, and aged them: it put a vacancy (neutral, and +2) or a proton at each O, or a hydride beside each metal atom, relaxed, undid that and relaxed again, and kept any form that was over 0.04 eV lower with no O–O or metal–metal bond. A wider search can still find lower ones. A sputtered or ALD film isn't made so, and its structure may differ.", "known_errors": "At 34 sites r²SCAN's search was repeated with twice the effort and another seed. Of their 50 lowest barriers, 37 stayed within 0.05 eV. The rest moved by a median of 24%, and three several-fold, mostly as the defect began in another form. At the full cutoff and with opposite finite differences, 12 hops' r²SCAN prefactors moved by 0.08 of a decade (root mean square; 20%), but the harmonic approximation itself wasn't tested. Converged again in cells eight times as large, in r²SCAN at the lower cutoff, 61 barriers moved by 0.10 eV (root mean square; 12% of their mean), and most where the defect rearranges the film widely. Nine more had saddles whose filled level lay over r²SCAN's conduction edge or within 0.3 eV of it, and at least four of those ionised. Even with their electrons kept at the defect, the nine fell by 25% on average (17% in HSE06 at those structures), and two by over 75%. At the same structures, 31 r²SCAN barriers differed in VASP by 0.05 eV (root mean square; 6%). Against the RPA at the same structures, 36 barriers of defects with H were on average 12% lower in r²SCAN, and 7 to 8% in HSE06 and DD-PBE0, while HISS's scattered by 12%. For 24 of bare vacancies, the root mean square difference was 5% in HSE06 and DD-PBE0, 10% in r²SCAN and 14% in HISS.", "lab_check": "We found no measured barrier or rate that is known to be this defect's, so these values are unchecked. Models of films' anneals and transistors' drift that were built on like calculations have missed their tests against measurements.", "cell": {"atoms": "In54 Ga18 O108", "side_Å": 13.35, "film's_density_g/cm³": 6.51}, "site": "cell 3, site 103 (In4), an O that was chosen at random, apart from its cell's others", "charges": [{"charge": "+1", "start": {"vacant_O_site_in_the_perfect_film": {"its_metals_(and_how_many_O_each_has)": "In at 2.03 Å (6 O), In at 2.07 Å (5 O), In at 2.16 Å (6 O), In at 2.50 Å (6 O)", "Bader_charge_e": -1.27, "electron's_potential_energy_over_the_mean_at_O_eV": 0.08}, "hydrogen_is": "H on metal", "hydrogen": [{"nearest_O_Å": 2.389, "its_metals": "In at 1.73 Å (5 O), In at 2.09 Å (5 O)", "Bader_charge_e": -0.39}]}, "search": "36 relaxations at neighbouring places, 27 NEBs and 29 saddles", "hops": [{"hop": "from H on metal to a hydroxyl", "saddles_on_the_way": 1, "H_moves_Å": [1.54], "film's_change": {"furthest_move": "O by 0.32 Å"}, "saddle": {"its_unstable_mode_moves_most": "H", "hydrogen": [{"nearest_O_Å": 1.491, "its_metals": "In at 1.84 Å (5 O)", "Bader_charge_e": 0.0}], "atoms_within_3.5_Å_of_the_moving_H_xyz": "H 0.00 0.00 0.00; O -0.54 0.93 1.03; In 1.42 -0.94 -0.71; In -2.03 -0.50 1.34; In -1.07 -0.45 -2.36; O -2.50 -0.54 -0.76; O 2.37 0.21 1.20; O -0.59 -1.78 1.96; O -0.77 1.67 -2.06; In -1.31 2.48 -0.16; In 1.21 1.78 2.02; O 2.46 1.10 -1.34; O 0.67 3.23 0.31; O 0.98 -0.73 -3.08", "imaginary_wavenumber_cm⁻¹": 955}, "end": {"hydrogen_is": "a hydroxyl", "hydrogen": [{"nearest_O_Å": 0.987, "next_O_Å": 2.47, "between_those_O_Å": 2.97, "nearest_O's_metals": "In at 2.16 Å (5 O), In at 2.20 Å (6 O), In at 2.30 Å (6 O)", "Bader_charge_e": 0.52}], "trapped_electrons": {"of_the_highest_filled_level": "In with 5 O has 24% (and gains 0.80 e), In with 5 O has 6% (and gains 0.13 e)", "closest_of_those_metals": "In–In at 2.89 Å, against 3.18 in the perfect film"}}, "end_over_the_start_eV": {"r²SCAN": -0.15, "HSE06": -0.21, "DD-PBE0": -0.19, "HISS": 0.0, "HSE06, relaxed": -0.24}, "barrier_eV": {"r²SCAN": 0.57, "HSE06": 0.57, "DD-PBE0": 0.59, "HISS": 0.71, "HSE06, relaxed": 0.58}, "barrier's_range_across_methods": {"eV": 0.14, "percent_of_their_mean": 23}, "zero-point_change_eV": -0.06, "rates": {"100 °C": {"prefactor_THz": 71.0, "log10_of_the_rate_per_second": {"r²SCAN": 6.1, "HSE06": 6.1, "DD-PBE0": 5.9, "HISS": 4.2, "HSE06, relaxed": 6.0}, "range_in_decades": 1.9, "H's_rate_over_D's": 2.7}, "250 °C": {"prefactor_THz": 35.0, "log10_of_the_rate_per_second": {"r²SCAN": 8.0, "HSE06": 8.0, "DD-PBE0": 7.9, "HISS": 6.7, "HSE06, relaxed": 8.0}, "range_in_decades": 1.3, "H's_rate_over_D's": 1.9}, "400 °C": {"prefactor_THz": 26.0, "log10_of_the_rate_per_second": {"r²SCAN": 9.1, "HSE06": 9.1, "DD-PBE0": 9.0, "HISS": 8.1, "HSE06, relaxed": 9.1}, "range_in_decades": 1.0, "H's_rate_over_D's": 1.7}}}, {"hop": "from H on metal to a hydroxyl", "saddles_on_the_way": 1, "H_moves_Å": [3.18], "film's_change": {"furthest_move": "In by 0.63 Å", "move_over_0.5_Å": "2 In and 1 O", "bonds_broken": "4 In–O", "bonds_made": "1 In–O"}, "saddle": {"its_unstable_mode_moves_most": "H", "hydrogen": [{"nearest_O_Å": 1.432, "next_O_Å": 2.64, "between_those_O_Å": 2.96, "nearest_O's_metals": "Ga at 1.91 Å (4 O), In at 2.07 Å (5 O), In at 2.17 Å (5 O)", "its_metals": "In at 1.84 Å (4 O)", "Bader_charge_e": 0.07}], "atoms_within_3.5_Å_of_the_moving_H_xyz": "H 0.00 0.00 0.00; O -0.74 -0.52 1.11; In 1.27 0.54 -1.22; In -2.21 0.87 0.67; In -0.21 -2.49 0.40; O -0.85 2.41 0.68; O 1.79 -1.55 1.40; O 2.24 1.59 0.58; O 1.09 -2.39 -1.20; O -2.60 0.73 -1.44; Ga -0.74 -1.06 2.94; In -1.23 0.82 -3.05; In 2.61 0.26 2.23", "imaginary_wavenumber_cm⁻¹": 939}, "end": {"hydrogen_is": "a hydroxyl", "hydrogen": [{"nearest_O_Å": 1.002, "next_O_Å": 1.59, "between_those_O_Å": 2.57, "nearest_O's_metals": "In at 2.13 Å (5 O), In at 2.20 Å (6 O), In at 2.31 Å (6 O)", "Bader_charge_e": 0.62}], "trapped_electrons": {"of_the_highest_filled_level": "In with 3 O has 31% (and gains 0.85 e), In with 5 O has 7% (and gains 0.12 e)", "closest_of_those_metals": "In–In at 2.88 Å, against 3.18 in the perfect film"}}, "end_over_the_start_eV": {"r²SCAN": -0.58, "HSE06": -0.75, "DD-PBE0": -0.73, "HISS": -0.68, "HSE06, relaxed": -0.75}, "barrier_eV": {"r²SCAN": 0.86, "HSE06": 0.84, "DD-PBE0": 0.85, "HISS": 0.95, "HSE06, relaxed": 0.84}, "barrier's_range_across_methods": {"eV": 0.11, "percent_of_their_mean": 13}, "zero-point_change_eV": -0.07, "rates": {"100 °C": {"prefactor_THz": 140.0, "log10_of_the_rate_per_second": {"r²SCAN": 2.6, "HSE06": 2.8, "DD-PBE0": 2.6, "HISS": 1.3, "HSE06, relaxed": 2.8}, "range_in_decades": 1.5, "H's_rate_over_D's": 2.7}, "250 °C": {"prefactor_THz": 66.0, "log10_of_the_rate_per_second": {"r²SCAN": 5.6, "HSE06": 5.7, "DD-PBE0": 5.6, "HISS": 4.7, "HSE06, relaxed": 5.7}, "range_in_decades": 1.1, "H's_rate_over_D's": 2.0}, "400 °C": {"prefactor_THz": 48.0, "log10_of_the_rate_per_second": {"r²SCAN": 7.3, "HSE06": 7.4, "DD-PBE0": 7.3, "HISS": 6.6, "HSE06, relaxed": 7.4}, "range_in_decades": 0.8, "H's_rate_over_D's": 1.7}}}, {"hop": "from H on metal to a hydroxyl", "saddles_on_the_way": 1, "H_moves_Å": [1.89], "film's_change": {"furthest_move": "O by 0.70 Å", "move_over_0.5_Å": "1 O", "bonds_broken": "1 In–O"}, "saddle": {"its_unstable_mode_moves_most": "H", "hydrogen": [{"nearest_O_Å": 1.321, "next_O_Å": 2.65, "between_those_O_Å": 3.24, "nearest_O's_metals": "Ga at 1.90 Å (4 O), In at 2.21 Å (5 O), In at 2.23 Å (5 O)", "its_metals": "In at 2.04 Å (4 O), In at 2.14 Å (5 O)", "Bader_charge_e": 0.12}], "atoms_within_3.5_Å_of_the_moving_H_xyz": "H 0.00 0.00 0.00; O -1.29 0.22 -0.15; In 2.03 0.16 0.00; In -0.22 0.59 -2.05; In -1.22 0.55 2.05; O 0.23 -0.77 2.53; O 0.03 2.15 1.89; O -0.18 -1.65 -2.35; Ga -2.81 -0.91 0.07; O -0.04 2.67 -1.50; O 1.96 -2.44 0.01; In 0.69 -2.63 1.66; O 1.74 0.33 -2.73; O -2.67 -1.04 1.86", "imaginary_wavenumber_cm⁻¹": 1301}, "end": {"hydrogen_is": "a hydroxyl", "hydrogen": [{"nearest_O_Å": 0.983, "next_O_Å": 2.16, "between_those_O_Å": 2.82, "nearest_O's_metals": "Ga at 1.94 Å (4 O), In at 2.29 Å (5 O), In at 2.31 Å (5 O)", "Bader_charge_e": 0.59}], "trapped_electrons": {"of_the_highest_filled_level": "In with 3 O has 30% (and gains 0.85 e), In with 5 O has 7% (and gains 0.14 e)", "closest_of_those_metals": "In–In at 2.91 Å, against 3.18 in the perfect film"}}, "end_over_the_start_eV": {"r²SCAN": 0.36, "HSE06": 0.22, "DD-PBE0": 0.24, "HISS": 0.33, "HSE06, relaxed": 0.2}, "barrier_eV": {"r²SCAN": 1.0, "HSE06": 0.96, "DD-PBE0": 0.97, "HISS": 1.11, "HSE06, relaxed": 0.95}, "barrier's_range_across_methods": {"eV": 0.16, "percent_of_their_mean": 16}, "zero-point_change_eV": -0.07, "rates": {"100 °C": {"prefactor_THz": 540.0, "log10_of_the_rate_per_second": {"r²SCAN": 1.3, "HSE06": 1.8, "DD-PBE0": 1.6, "HISS": -0.3, "HSE06, relaxed": 1.9}, "range_in_decades": 2.2, "H's_rate_over_D's": 4.5}, "250 °C": {"prefactor_THz": 170.0, "log10_of_the_rate_per_second": {"r²SCAN": 4.6, "HSE06": 5.0, "DD-PBE0": 4.9, "HISS": 3.5, "HSE06, relaxed": 5.1}, "range_in_decades": 1.6, "H's_rate_over_D's": 2.4}, "400 °C": {"prefactor_THz": 110.0, "log10_of_the_rate_per_second": {"r²SCAN": 6.6, "HSE06": 6.9, "DD-PBE0": 6.8, "HISS": 5.7, "HSE06, relaxed": 6.9}, "range_in_decades": 1.2, "H's_rate_over_D's": 1.9}}}]}], "note_on_the_runs": "A run of rough relaxations has up to four, with the time of all and the steps of the longest.", "run_times": ["rough r²SCAN relaxations of a search, in our DFT code, 9 runs (180 atoms): 270 to 524 s each on 8 vCPUs (AMD EPYC, Intel Xeon).", "rough r²SCAN bands, with their saddles and descents, in our DFT code, 27 runs (180 atoms): 187 to 1,644 s each on 8 vCPUs (AMD EPYC, Intel Xeon).", "r²SCAN saddle search and single point, in our DFT code, 3 runs (180 atoms): 241 to 259 s each on 8 vCPUs (AMD EPYC).", "single points in HSE06, DD-PBE0, HISS, with the search for lower states, in our DFT code, 6 runs (180 atoms): 713 to 1,897 s each on 16 vCPUs (AMD EPYC, Intel Xeon).", "HSE06 saddle search and single point, in our DFT code, 3 runs (180 atoms): 795 to 1,094 s each on 16 vCPUs (AMD EPYC, Intel Xeon).", "r²SCAN relaxation and single point, in our DFT code, 3 runs (180 atoms): 226 to 270 s each on 8 vCPUs (AMD EPYC, Intel Xeon).", "HSE06 relaxation and single point, in our DFT code, 3 runs (180 atoms): 475 to 586 s each on 16 vCPUs (AMD EPYC).", "the whole cell's rough r²SCAN force constants, by finite differences, in our DFT code, 4 runs (180 atoms): 214 to 227 s each on one H100."]}